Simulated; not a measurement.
{"formula": "Hf6RhIr5", "space_group": "C2/m", "property": "Bader charges", "method": {"name": "r²SCAN, with Bader's analysis of the density", "program": "our DFT code", "known_error": "In our tests on over 100 crystals, our DFT code's and VASP's mean charges of an element differed by 0.01 e in the median, and by about 0.3 e at most, in perchlorates, where our DFT code's match a calculation with all the electrons."}, "notes": ["Sites are numbered by element in the order of the structure's list, and are given only where an element's atoms differ by 0.05 e or more.", "A Bader charge is not an oxidation state: in a salt it's usually smaller, and in an alloy it also counts how the atoms share the space.", "Our own script averages the atoms' charges, and gives any maximum of the density on a bond between two like atoms of a non-metal or metalloid to those atoms.", "Electrons between the atoms, as in an electride, count as an atom's unless the density has a maximum there.", "The values leave out spin–orbit coupling."], "values": {"mean_charges_e": {"Hf": 1.77, "Rh": -1.11, "Ir": -1.9}, "charges_of_unlike_sites_e": {"Ir1": -1.58, "Ir2": -1.94, "Ir3": -2.02}, "mean_basin_volumes_Å3": {"Hf": 12.7, "Rh": 19.7, "Ir": 23.6}}, "structure": {"cell": {"a": 15.476, "b": 4.386, "c": 6.437, "beta": 102.03}, "sites": [["Hf", "4i", 0.1764, 0, 0.3391], ["Hf", "4i", 0.1757, 0, 0.8371], ["Hf", "4i", 0.5002, 0, 0.2495], ["Rh", "2a", 0, 0, 0], ["Ir", "2c", 0, 0, 0.5], ["Ir", "4i", 0.356, 0, 0.4279], ["Ir", "4i", 0.3556, 0, 0.9278]], "relaxed_in": "r²SCAN", "starting_structure": "a guess, made by putting other elements into another crystal's structure, and relaxing or resizing it with learned potentials"}, "ground_state": {"method": "r²SCAN", "program": "our DFT code", "energy_above_hull_meV_per_atom": 3, "magnetic_order": "none"}, "run_times": {"this_property": ["Our DFT code, r²SCAN single point with Bader charges (12 atoms, 450 k-points): 19 s on 16 vCPUs (AMD EPYC)."]}}